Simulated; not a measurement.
{"formula": "Ca5Ge2As6", "space_group": "Pbam", "property": "Bader charges", "method": {"name": "r²SCAN, with Bader's analysis of the density", "program": "our DFT code", "known_error": "In our tests on over 100 crystals, our DFT code's and VASP's mean charges of an element differed by 0.01 e in the median, and by about 0.3 e at most, in perchlorates, where our DFT code's match a calculation with all the electrons."}, "notes": ["Sites are numbered by element in the order of the structure's list, and are given only where an element's atoms differ by 0.05 e or more.", "A Bader charge is not an oxidation state: in a salt it's usually smaller, and in an alloy it also counts how the atoms share the space.", "Our own script averages the atoms' charges, and gives any maximum of the density on a bond between two like atoms of a non-metal or metalloid to those atoms."], "caution": "The crystal's structure or ground state is in some doubt; see the notes after the results.", "structure": {"cell": {"a": 11.806, "b": 13.302, "c": 4.029}, "sites": [["Ca", "2a", 0, 0, 0], ["Ca", "4g", 0.1235, 0.2405, 0], ["Ca", "4g", 0.1303, 0.5662, 0], ["Ge", "4h", 0.2144, 0.895, 0.5], ["As", "4g", 0.1313, 0.8049, 0], ["As", "4h", 0.0795, 0.3953, 0.5], ["As", "4h", 0.1709, 0.0756, 0.5]], "relaxed_in": "r²SCAN", "starting_structure": "a guess, made by putting other elements into another crystal's structure, and relaxing or resizing it with learned potentials"}, "values": {"mean_charges_e": {"Ca": 1.43, "Ge": 0.34, "As": -1.31}, "charges_of_unlike_sites_e": {"As1": -1.02, "As2": -1.4, "As3": -1.5}, "mean_basin_volumes_Å3": {"Ca": 14.3, "Ge": 19.3, "As": 34.4}}, "ground_state": {"method": "r²SCAN", "program": "our DFT code", "energy_above_hull_meV_per_atom": 26, "magnetic_order": "none"}, "notes_on_the_results": {"notes": ["The remaining notes are on the crystal's structure and ground state.", "In r²SCAN, a gap as narrow as this crystal's is often half the real one, or less."]}, "run_times": {"this_property": ["Our DFT code, r²SCAN single point with Bader charges (26 atoms, 84 k-points): 24 s on 16 vCPUs (AMD EPYC)."]}}